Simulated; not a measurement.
{"material": "F-43m AlSb(110) on F-43m BP(110)", "family": "junctions of semiconductors and insulators", "design": {"substrate": "BP", "film": "AlSb", "fit": 1}, "method": "One abrupt interface between two stoichiometric slabs in vacuum, at 0 K, with the film strained to the substrate. Indices are on the axes of each space group's standard setting. Each crystal was relaxed beforehand in r²SCAN+rVV10 in VASP. The learned potential PET-MAD ranked its faces and endings, and with D3 chose the arrangement, and but for magnetic metals and some other magnets set the film's thinning and inner displacements and each slab's far face, which DFT holds as they are. r²SCAN+rVV10 in our DFT code (PAW, 480 eV, dipole correction) relaxed up to 6 Å on each side of the interface, and the same atoms of each slab alone, for up to three pairs of endings. The values are those of the pair with the highest work of separation less the cost of its two cuts, which is the potential's less what the bare slabs gain in DFT. Band edges are those of the unstrained bulk crystals in HSE06, plus any spin–orbit shift from r²SCAN in VASP, lined up by the atoms' potentials in each slab's middle, and followed to the interface along any field there.", "check_against_measurements": {"summary": "The valence offsets were compared with published measurements on 103 pairs, whatever face was measured, and the conduction offsets on 40, many of them derived from measured gaps. They were 0.91 and 0.93 eV off (root mean square). Half of the valence offsets were within 0.38 eV, but 19 missed by over 1 eV, and the worst by 3.9 eV. Sorted afterwards, those with a face that is said to be made neutral by a partly filled plane, or with a warning of a field, did no better than predicting no change, and those with a gap of over 6 eV were about 1.2 eV off. The work and the dipole are unchecked. About a fifth of the library was added after this comparison: most of its magnets, ordered alloys and semimetals, every crystal of over 24 atoms, and those with Pr, Nd or a noble gas.", "properties": {"valence offset": {"bar": "missed, with a mean error in a change of 0.92 eV, against a bar of 0.35 and 1.76 for predicting no change", "least_change_taken_as_resolved": "0.95 eV"}, "conduction offset": {"bar": "missed, with a mean error in a change of 0.70 eV, against a bar of 0.35 and 1.42 for predicting no change", "least_change_taken_as_resolved": "0.95 eV"}}}, "known_limit": "Our DFT code often warns that a k-mesh, which is shifted off Γ, lacks the crystal's symmetry. For 107 bulk crystals with that warning, the HSE06 gaps were within 0.1 eV of VASP's. Its effect on the slabs is untested.", "warnings": ["Nothing tests how far the two crystals would react in time, or whether this interface could be grown. Other faces, endings or oxygen contents can give very different values."], "substrate": {"formula": "BP", "space_group": "F-43m", "lattice_lengths_A": [4.527, 4.527, 4.527], "face": "(110)", "cells_in_the_ending": 1, "outer_planes_before_relaxing": "BP, BP at 1.6 Å", "on_the_relaxed_bare_face": "each element's outermost atom lies at a depth of 0.0 Å for P and 0.5 Å for B", "hse06_gap_eV": 1.95, "r2scan_rvv10_gap_without_spin_orbit_coupling_eV": 1.38, "spin_orbit_coupling_included": false, "bare_ionisation_energy_eV": 6.09, "bare_electron_affinity_eV": 4.14}, "film": {"formula": "AlSb", "space_group": "F-43m", "lattice_lengths_A": [6.165, 6.165, 6.165], "face": "(110)", "cells_in_the_ending": 1, "outer_planes_before_relaxing": "AlSb, AlSb at 2.2 Å", "on_the_relaxed_bare_face": "each element's outermost atom lies at a depth of 0.0 Å for Sb and 0.8 Å for Al", "note": "The lattice lengths are the unstrained crystal's, and the bare levels the strained film's.", "hse06_gap_eV": 1.55, "r2scan_rvv10_gap_without_spin_orbit_coupling_eV": 1.45, "spin_orbit_coupling_included": true, "bare_ionisation_energy_eV": 5.24, "bare_electron_affinity_eV": 3.69}, "fit": "1 cell of AlSb(110) on 2 of BP(110), with [1-10] along [001], in 29.0 Å² and 78 atoms; the film is strained by +3.8% and +3.8% in the plane and −2.1% along its normal", "values": {"valence_offset_eV": 0.17, "conduction_offset_eV": -0.22, "work_of_separation_J_per_m2": 1.34, "shortest_distance_across_A": 2.34, "interface_dipole_eV": -0.67, "alignment": "straddling (type I), with the lower conduction edge in AlSb and the higher valence edge in AlSb"}, "standard_errors": {}, "definitions": {"valence_offset_eV": "The film's valence edge less the substrate's.", "conduction_offset_eV": "The film's conduction edge less the substrate's.", "work_of_separation_J_per_m2": "The energy to part the interface into two relaxed slabs, with the film still strained.", "shortest_distance_across_A": "The shortest distance between an atom of the substrate and one of the film.", "interface_dipole_eV": "How far joining raises the film's levels against the substrate's, from where a common vacuum level puts them."}, "search": ["the learned potential PET-MAD, with D3's dispersion, relaxed 32 placings, and has a work of separation of 1.31 J/m² for this one", "BP ends, before relaxing and in one cell of its face, in BP, BP at 1.6 Å", "AlSb ends, before relaxing and in one cell of its face, in AlSb, AlSb at 2.2 Å"], "other_endings": [], "bonding": "shortest distance across 2.34 Å (Sb–B, the film's atom first); contacts within 1.17 times their covalent radii and 0.7 Å of both atoms' shortest: Sb–B 3.5 per nm² at 2.34 Å, Al–P 3.5 per nm² at 2.38 Å", "structure": {"cell_A": [[0.0, 4.527, 0.0], [-6.402, 0.0, 0.0], [0.0, 0.0, 57.6]], "symbols": "B P B P B P B P B P B P B P B P B P B P B P B P B P B P B P B P B P B P B P B P B P B P B P B P B P B P B P B P Al Sb Al Sb Al Sb Al Sb Al Sb Al Sb Al Sb Al Sb Al Sb Al Sb Al Sb", "substrate_atoms": 56, "positions_from_the_learned_potential_A": [[-1.6, 2.03, 7.05], [-3.2, 1.09, 6.58], [-3.2, 0.0, 8.3], [-1.6, 3.43, 8.32], [-1.6, 2.26, 9.93], [-3.2, 1.13, 9.92], [-3.2, 0.0, 11.53], [-1.6, 3.4, 11.53], [-1.6, 2.26, 13.13], [-3.2, 1.13, 13.13], [-3.2, 0.0, 14.73], [-1.6, 3.4, 14.73], [-1.6, 2.26, 16.33], [-3.2, 1.13, 16.33], [-3.2, 0.0, 17.93], [-1.6, 3.4, 17.93], [-1.6, 2.26, 19.53], [-3.2, 1.13, 19.53], [-3.2, 0.0, 21.13], [-1.6, 3.4, 21.13], [-1.6, 2.26, 22.73], [-3.2, 1.13, 22.74], [-3.2, 0.0, 24.34], [-1.61, 3.39, 24.32], [-1.61, 2.27, 25.92], [-3.19, 1.14, 25.96], [-3.17, 4.5, 27.52], [-1.6, 3.35, 27.59], [-4.8, 2.03, 7.05], [-6.4, 1.09, 6.58], [-6.4, 0.0, 8.3], [-4.8, 3.43, 8.32], [-4.8, 2.26, 9.93], [-6.4, 1.13, 9.92], [0.0, 0.0, 11.53], [-4.8, 3.4, 11.53], [-4.8, 2.26, 13.13], [0.0, 1.13, 13.13], [0.0, 0.0, 14.73], [-4.8, 3.4, 14.73], [-4.8, 2.26, 16.33], [0.0, 1.13, 16.33], [0.0, 0.0, 17.93], [-4.8, 3.4, 17.93], [-4.8, 2.26, 19.53], [0.0, 1.13, 19.53], [0.0, 0.0, 21.13], [-4.8, 3.4, 21.13], [-4.8, 2.26, 22.73], [-0.0, 1.13, 22.72], [-0.0, 4.52, 24.31], [-4.8, 3.39, 24.33], [-4.8, 2.24, 25.92], [-0.02, 1.17, 25.9], [-0.05, 4.32, 27.19], [-4.81, 3.41, 27.51], [-4.4, 2.95, 50.27], [-3.16, 0.68, 51.02], [-1.67, 0.68, 48.79], [-0.14, 2.94, 48.71], [-4.83, 2.94, 46.6], [-3.27, 0.67, 46.6], [-1.64, 0.66, 44.46], [-0.09, 2.93, 44.47], [-4.84, 2.93, 42.33], [-3.29, 0.66, 42.33], [-1.64, 0.66, 40.2], [-0.09, 2.93, 40.2], [-4.84, 2.93, 38.07], [-3.29, 0.66, 38.07], [-1.64, 0.66, 35.93], [-0.09, 2.93, 35.93], [-4.83, 2.94, 33.81], [-3.29, 0.67, 33.79], [-1.59, 0.66, 31.69], [-0.14, 2.92, 31.73], [-4.71, 2.94, 29.85], [-3.32, 0.71, 29.71]], "relaxed_positions_A": [[-1.6, 2.03, 7.05], [-3.2, 1.09, 6.58], [-3.2, 0.0, 8.3], [-1.6, 3.43, 8.32], [-1.6, 2.26, 9.93], [-3.2, 1.13, 9.92], [-3.2, 0.0, 11.53], [-1.6, 3.4, 11.53], [-1.6, 2.26, 13.13], [-3.2, 1.13, 13.13], [-3.2, 0.0, 14.73], [-1.6, 3.4, 14.73], [-1.6, 2.26, 16.33], [-3.2, 1.13, 16.33], [-3.2, 0.0, 17.93], [-1.6, 3.4, 17.93], [-1.6, 2.26, 19.53], [-3.2, 1.13, 19.53], [-3.2, 0.0, 21.13], [-1.6, 3.4, 21.13], [-1.6, 2.27, 22.73], [-3.2, 1.13, 22.74], [-3.2, 0.01, 24.35], [-1.6, 3.4, 24.34], [-1.6, 2.27, 25.93], [-3.18, 1.13, 25.97], [-3.17, 4.49, 27.51], [-1.6, 3.32, 27.65], [-4.8, 2.03, 7.05], [-6.4, 1.09, 6.58], [-6.4, 0.0, 8.3], [-4.8, 3.43, 8.32], [-4.8, 2.26, 9.93], [-6.4, 1.13, 9.92], [0.0, 0.0, 11.53], [-4.8, 3.4, 11.53], [-4.8, 2.26, 13.13], [0.0, 1.13, 13.13], [0.0, 0.0, 14.73], [-4.8, 3.4, 14.73], [-4.8, 2.26, 16.33], [0.0, 1.13, 16.33], [0.0, 0.0, 17.93], [-4.8, 3.4, 17.93], [-4.8, 2.26, 19.53], [0.0, 1.13, 19.53], [0.0, 0.0, 21.13], [-4.8, 3.4, 21.13], [-4.8, 2.26, 22.73], [0.0, 1.14, 22.73], [0.0, 4.51, 24.31], [-4.79, 3.39, 24.34], [-4.79, 2.23, 25.92], [-0.01, 1.16, 25.91], [-0.06, 4.3, 27.19], [-4.81, 3.41, 27.52], [-4.41, 2.93, 50.31], [-3.18, 0.67, 51.06], [-1.69, 0.66, 48.83], [-0.15, 2.92, 48.75], [-4.85, 2.92, 46.63], [-3.29, 0.66, 46.64], [-1.65, 0.65, 44.5], [-0.1, 2.91, 44.5], [-4.86, 2.91, 42.37], [-3.3, 0.65, 42.37], [-1.65, 0.65, 40.24], [-0.1, 2.91, 40.24], [-4.86, 2.91, 38.1], [-3.3, 0.65, 38.1], [-1.65, 0.65, 35.97], [-0.1, 2.91, 35.97], [-4.85, 2.91, 33.85], [-3.3, 0.64, 33.83], [-1.61, 0.63, 31.73], [-0.15, 2.89, 31.77], [-4.76, 2.89, 29.84], [-3.35, 0.66, 29.74]], "largest_force_eV_per_A": 0.031}, "run_times": ["structure search with the learned potential PET-MAD and D3 (78 atoms): 161 s on 16 vCPUs (AMD EPYC).", "r²SCAN+rVV10 potentials and edges of a bulk crystal in our DFT code, 2 runs (2 atoms): 6 to 8 s each on 16 vCPUs (AMD EPYC, Intel Xeon).", "HSE06 band edges of a bulk crystal in our DFT code, 2 runs (2 atoms): 7 to 15 s each on 16 vCPUs (AMD EPYC, Intel Xeon).", "r²SCAN+rVV10 relaxation of a slab in our DFT code, 3 runs (22 to 78 atoms): 32 to 178 s each on 16 vCPUs (Intel Xeon).", "r²SCAN+rVV10 single point of a slab in our DFT code, 3 runs (22 to 78 atoms): 17 to 195 s each on 16 vCPUs (Intel Xeon)."]}